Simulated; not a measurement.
{"series": "Paramagnetic Os on a cation's site, where that cation's formal charge and the defect's charge add to +5, with S = 3/2", "what_changes": "the host or the site, and with them perhaps the atom that holds the spin", "about": "These values are gathered from the members' own records, and the series may have further members that aren't given here. A pair of members is compared in the methods that have both. The methods disagree on it if two put it in opposite orders, each by more than any stated margin, and it's otherwise too close to tell if one is within that margin. Signs are counted likewise. A percentage is null where the mean size is within the margin. Agreement between methods doesn't show that they're right.", "quantities": [{"quantity": "the isotropic hyperfine coupling of ¹⁸⁹Os, in MHz", "methods_and_checks": ["These are calculated by DFT in VASP, in HSE06, a dielectric-dependent PBE0, r²SCAN and PBEsol, all at HSE06's static structure, with no spin–orbit coupling. Even in the hybrids, a small isotropic part can be off by tens of per cent or more for that reason, as each record's tests on radicals show. Each cell has one k-point. For the same spin density a coupling goes as 1/S. Against measured couplings, HSE06's median error in size was 7% for nuclei other than transition-metal guests' own, which passed our check, and 39% for those, which missed it: d³ and d⁵ ions were too small, and the d⁷ and d⁸ ions of Co, Ni and Cu too large."], "members": [{"member": "Os_Al(+2) in α-Al₂O₃", "note": "the PAW file's error in its metal's a is large", "HSE06": -328.0, "DD-PBE0": -393.0, "PBEsol": -211.0}, {"member": "Os_Ga(+2) in β-Ga₂O₃", "note": "on site 2 of Ga's 2 kinds (6 O at a mean 2.00 Å in the crystal); the PAW file's error in its metal's a is large", "HSE06": -315.0, "DD-PBE0": -355.0, "PBEsol": -196.0}, {"member": "Os_Ge(+1) in rutile GeO₂", "note": "another state is close; the PAW file's error in its metal's a is large", "HSE06": -291.0, "DD-PBE0": -322.0, "PBEsol": -168.0}, {"member": "Os_Hf(+1) in monoclinic HfO₂", "note": "the PAW file's error in its metal's a is large", "HSE06": -305.0, "DD-PBE0": -323.0, "PBEsol": -180.0}, {"member": "Os_In(+2) in bixbyite In₂O₃", "note": "on site 1 of In's 2 kinds (6 O at a mean 2.18 Å in the crystal); the PAW file's error in its metal's a is large", "HSE06": -280.0, "DD-PBE0": -306.0, "PBEsol": -153.0}, {"member": "Os_Mg(+3) in rock-salt MgO", "note": "the PAW file's error in its metal's a is large", "HSE06": -323.0, "DD-PBE0": -394.0, "PBEsol": -208.0}, {"member": "Os_Sn(+1) in rutile SnO₂", "note": "the PAW file's error in its metal's a is large", "HSE06": -298.0, "DD-PBE0": -329.0, "PBEsol": -172.0}, {"member": "Os_Ti(+1) in rutile TiO₂", "note": "the PAW file's error in its metal's a is large", "HSE06": -314.0, "DD-PBE0": -291.0, "PBEsol": -186.0}, {"member": "Os_Ti(+1) in tetragonal SrTiO₃", "note": "its own record has a further note; the PAW file's error in its metal's a is large", "HSE06": -322.0, "DD-PBE0": -314.0, "PBEsol": -191.0}, {"member": "Os_Zr(+1) in monoclinic ZrO₂", "note": "a small coupling of Zr is rough; the PAW file's error in its metal's a is large", "HSE06": -304.0, "DD-PBE0": -316.0, "PBEsol": -181.0}], "agreement": {"margin": 1.0, "all methods": {"on_each_member's_sign": {"agree": 10, "disagree": 0}, "on_each_pair's_order": {"agree": 27, "disagree": 13, "too_close_to_tell": 5}}, "DD-PBE0 against HSE06": {"on_each_member's_sign": {"agree": 10, "disagree": 0}, "on_each_pair's_order": {"agree": 27, "disagree": 13, "too_close_to_tell": 5}, "mean_difference": -26.3, "mean_absolute_difference_as_percent_of_the_mean_size": 10.6, "mean_absolute_difference_in_changes_between_members_as_percent_of_their_mean_size": 188.4}, "PBEsol against HSE06": {"on_each_member's_sign": {"agree": 10, "disagree": 0}, "on_each_pair's_order": {"agree": 41, "disagree": 1, "too_close_to_tell": 3}, "mean_difference": 123.0, "mean_absolute_difference_as_percent_of_the_mean_size": 40.1, "mean_absolute_difference_in_changes_between_members_as_percent_of_their_mean_size": 33.3}}}, {"quantity": "the net spin in the space that is nearer to the guest than to any other atom, in electrons", "methods_and_checks": ["These are calculated by DFT in VASP, in HSE06, a dielectric-dependent PBE0, r²SCAN and PBEsol, all at HSE06's static structure, with no spin–orbit coupling. Even in the hybrids, a small isotropic part can be off by tens of per cent or more for that reason, as each record's tests on radicals show. Each cell has one k-point. For the same spin density a coupling goes as 1/S. Against measured couplings, HSE06's median error in size was 7% for nuclei other than transition-metal guests' own, which passed our check, and 39% for those, which missed it: d³ and d⁵ ions were too small, and the d⁷ and d⁸ ions of Co, Ni and Cu too large."], "members": [{"member": "Os_Al(+2) in α-Al₂O₃", "note": "the PAW file's error in its metal's a is large", "HSE06": 2.068, "DD-PBE0": 2.115, "r²SCAN": 1.977, "PBEsol": 1.862}, {"member": "Os_Ga(+2) in β-Ga₂O₃", "note": "on site 2 of Ga's 2 kinds (6 O at a mean 2.00 Å in the crystal); the PAW file's error in its metal's a is large", "HSE06": 2.091, "DD-PBE0": 2.104, "r²SCAN": 1.988, "PBEsol": 1.861}, {"member": "Os_Ge(+1) in rutile GeO₂", "note": "another state is close; the PAW file's error in its metal's a is large", "HSE06": 2.064, "DD-PBE0": 2.065, "r²SCAN": 1.963, "PBEsol": 1.835}, {"member": "Os_Hf(+1) in monoclinic HfO₂", "note": "the PAW file's error in its metal's a is large", "HSE06": 2.133, "DD-PBE0": 2.114, "r²SCAN": 2.036, "PBEsol": 1.921}, {"member": "Os_In(+2) in bixbyite In₂O₃", "note": "on site 1 of In's 2 kinds (6 O at a mean 2.18 Å in the crystal); the PAW file's error in its metal's a is large", "HSE06": 2.131, "DD-PBE0": 2.12, "r²SCAN": 2.013, "PBEsol": 1.853}, {"member": "Os_Mg(+3) in rock-salt MgO", "note": "the PAW file's error in its metal's a is large", "HSE06": 2.071, "DD-PBE0": 2.128, "r²SCAN": 1.972, "PBEsol": 1.858}, {"member": "Os_Sn(+1) in rutile SnO₂", "note": "the PAW file's error in its metal's a is large", "HSE06": 2.12, "DD-PBE0": 2.116, "r²SCAN": 2.014, "PBEsol": 1.877}, {"member": "Os_Ti(+1) in rutile TiO₂", "note": "the PAW file's error in its metal's a is large", "HSE06": 2.026, "DD-PBE0": 1.928, "r²SCAN": 1.892, "PBEsol": 1.716}, {"member": "Os_Ti(+1) in tetragonal SrTiO₃", "note": "its own record has a further note; the PAW file's error in its metal's a is large", "HSE06": 1.939, "DD-PBE0": 1.875, "r²SCAN": 1.802, "PBEsol": 1.604}, {"member": "Os_Zr(+1) in monoclinic ZrO₂", "note": "a small coupling of Zr is rough; the PAW file's error in its metal's a is large", "HSE06": 2.122, "DD-PBE0": 2.093, "r²SCAN": 2.023, "PBEsol": 1.905}], "agreement": {"margin": 0.02, "all methods": {"on_each_member's_sign": {"agree": 10, "disagree": 0}, "on_each_pair's_order": {"agree": 21, "disagree": 4, "too_close_to_tell": 20}}, "DD-PBE0 against HSE06": {"on_each_member's_sign": {"agree": 10, "disagree": 0}, "on_each_pair's_order": {"agree": 22, "disagree": 2, "too_close_to_tell": 21}, "mean_difference": -0.0107, "mean_absolute_difference_as_percent_of_the_mean_size": 1.7, "mean_absolute_difference_in_changes_between_members_as_percent_of_their_mean_size": 83.1}, "r²SCAN against HSE06": {"on_each_member's_sign": {"agree": 10, "disagree": 0}, "on_each_pair's_order": {"agree": 34, "disagree": 0, "too_close_to_tell": 11}, "mean_difference": -0.109, "mean_absolute_difference_as_percent_of_the_mean_size": 5.2, "mean_absolute_difference_in_changes_between_members_as_percent_of_their_mean_size": 26.8}, "PBEsol against HSE06": {"on_each_member's_sign": {"agree": 10, "disagree": 0}, "on_each_pair's_order": {"agree": 27, "disagree": 0, "too_close_to_tell": 18}, "mean_difference": -0.247, "mean_absolute_difference_as_percent_of_the_mean_size": 11.9, "mean_absolute_difference_in_changes_between_members_as_percent_of_their_mean_size": 76.4}}}]}